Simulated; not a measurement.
{"series": "Ag clusters on β-Si₃N₄(10-10) with 4.5 NH₂ and 4.5 NH per nm²", "what_changes": "the number of atoms", "about": "These values are gathered from the members' own records, and the series may have further members that aren't given here. A pair of members is compared in the methods that have both. The methods disagree on it if two put it in opposite orders, each by more than any stated margin, and it's otherwise too close to tell if one is within that margin. Signs are counted likewise. A percentage is null where the mean size is within the margin. Agreement between methods doesn't show that they're right.", "quantities": [{"quantity": "heaped less flat, for the whole cluster (positive if flat is lower), in eV", "methods_and_checks": ["Slab DFT in our DFT code, on the lowest flat and heaped clusters that a search with learned potentials and DFT found. Each semilocal method relaxed those, and any hybrid's or VASP's values are single points. A positive binding is a gain. One that breaks or much stretches a bond of the slab counts as reacted, and is used only where no other was found, or where most clusters react. A cluster is heaped if an atom sits on top of others, or stands over 1.2 Å above one and clearly further from the slab, so an upright one counts. Any other is called flat, and can be tilted, puckered or even three-dimensional. Either may be a saddle. This method missed our own marks against measurements. In r²SCAN+rVV10, dimers' binding on metals had a median error of 47% (0.09 eV; always guessing the measured median gives 34%), too strong in 6 of 14, with the right sign in 10 of 11 changes over 0.1 eV. Lone atoms' binding, nearly all on metals, had a median error of 26% (0.53 eV; always guessing the measured median gives 15%), too strong in 21 of 26, with the right sign in 48 of 62 changes over 0.1 eV. Whether the flat cluster of six is the lower gave the observed wetting in 50 of 59 pairs, and wrongly said 'wets' in 9 and 'does not wet' in 0, while guessing that metals alone are wetted gets 50. No nitride, silica or passivated face was among these. The search can miss a form's lowest cluster, and the slab, its mesh or a sheet's cell can be too small. A search of twice the effort from another seed, on 25 random pairs whose surface mostly stays intact, ended over 0.1 eV lower for 8 of 129 structures and as much higher for 1 (by at most 1.2 eV, or 11% of that one's binding against free atoms). It found 6 forms that the first hadn't, and missed 3. With a denser mesh (and a metal one layer thicker) or a wider sheet, the binding per atom of 12 clusters of four against free atoms moved by at most 0.09 eV (2%). Heaped less flat moved by at most 0.11 eV (10% of its mean size), but for one case whose new search missed the lowest heap, by 2.0 eV."], "members": [{"member": "2 atoms", "note": "Its own record lists doubts.", "r²SCAN+rVV10": 0.47, "PBEsol": 0.45, "rev-vdW-DF2": 0.37, "HSE06+D3(BJ)": 0.35}, {"member": "3 atoms", "note": "Its own record lists doubts.", "r²SCAN+rVV10": 0.61, "PBEsol": 0.56, "rev-vdW-DF2": 0.56}, {"member": "4 atoms", "note": "Its own record lists doubts.", "r²SCAN+rVV10": 0.32, "PBEsol": 0.3, "rev-vdW-DF2": 0.42, "HSE06+D3(BJ)": 0.38}, {"member": "5 atoms", "r²SCAN+rVV10": -0.07, "PBEsol": -0.1, "rev-vdW-DF2": 0.09}, {"member": "6 atoms", "note": "Its own record lists doubts.", "r²SCAN+rVV10": -0.05, "PBEsol": -0.16, "rev-vdW-DF2": -0.1, "HSE06+D3(BJ)": -0.07}], "agreement": {"margin": 0.05, "all methods": {"on_each_member's_sign": {"agree": 3, "disagree": 1, "too_close_to_tell": 1}, "on_each_pair's_order": {"agree": 8, "disagree": 0, "too_close_to_tell": 2}}, "PBEsol against r²SCAN+rVV10": {"on_each_member's_sign": {"agree": 4, "disagree": 0, "too_close_to_tell": 1}, "on_each_pair's_order": {"agree": 9, "disagree": 0, "too_close_to_tell": 1}, "mean_difference": -0.046, "mean_absolute_difference_as_percent_of_the_mean_size": 15.1, "mean_absolute_difference_in_changes_between_members_as_percent_of_their_mean_size": 11.2}, "rev-vdW-DF2 against r²SCAN+rVV10": {"on_each_member's_sign": {"agree": 3, "disagree": 1, "too_close_to_tell": 1}, "on_each_pair's_order": {"agree": 8, "disagree": 0, "too_close_to_tell": 2}, "mean_difference": 0.012, "mean_absolute_difference_as_percent_of_the_mean_size": 30.3, "mean_absolute_difference_in_changes_between_members_as_percent_of_their_mean_size": 35.6}, "HSE06+D3(BJ) against r²SCAN+rVV10": {"on_each_member's_sign": {"agree": 2, "disagree": 0, "too_close_to_tell": 1}, "on_each_pair's_order": {"agree": 2, "disagree": 0, "too_close_to_tell": 1}, "mean_difference": -0.0267, "mean_absolute_difference_as_percent_of_the_mean_size": 23.8, "mean_absolute_difference_in_changes_between_members_as_percent_of_their_mean_size": 34.6}}}, {"quantity": "binding of the last atom, against a lone adatom, in eV", "methods_and_checks": ["Slab DFT in our DFT code, on the lowest flat and heaped clusters that a search with learned potentials and DFT found. Each semilocal method relaxed those, and any hybrid's or VASP's values are single points. A positive binding is a gain. One that breaks or much stretches a bond of the slab counts as reacted, and is used only where no other was found, or where most clusters react. A cluster is heaped if an atom sits on top of others, or stands over 1.2 Å above one and clearly further from the slab, so an upright one counts. Any other is called flat, and can be tilted, puckered or even three-dimensional. Either may be a saddle. This method missed our own marks against measurements. In r²SCAN+rVV10, dimers' binding on metals had a median error of 47% (0.09 eV; always guessing the measured median gives 34%), too strong in 6 of 14, with the right sign in 10 of 11 changes over 0.1 eV. Lone atoms' binding, nearly all on metals, had a median error of 26% (0.53 eV; always guessing the measured median gives 15%), too strong in 21 of 26, with the right sign in 48 of 62 changes over 0.1 eV. Whether the flat cluster of six is the lower gave the observed wetting in 50 of 59 pairs, and wrongly said 'wets' in 9 and 'does not wet' in 0, while guessing that metals alone are wetted gets 50. No nitride, silica or passivated face was among these. The search can miss a form's lowest cluster, and the slab, its mesh or a sheet's cell can be too small. A search of twice the effort from another seed, on 25 random pairs whose surface mostly stays intact, ended over 0.1 eV lower for 8 of 129 structures and as much higher for 1 (by at most 1.2 eV, or 11% of that one's binding against free atoms). It found 6 forms that the first hadn't, and missed 3. With a denser mesh (and a metal one layer thicker) or a wider sheet, the binding per atom of 12 clusters of four against free atoms moved by at most 0.09 eV (2%). Heaped less flat moved by at most 0.11 eV (10% of its mean size), but for one case whose new search missed the lowest heap, by 2.0 eV."], "members": [{"member": "2 atoms", "note": "Its own record lists doubts.", "r²SCAN+rVV10": 2.16, "PBEsol": 2.41, "rev-vdW-DF2": 2.18, "HSE06+D3(BJ)": 2.12}, {"member": "3 atoms", "note": "Its own record lists doubts.", "r²SCAN+rVV10": 1.07, "PBEsol": 1.11, "rev-vdW-DF2": 0.98}, {"member": "4 atoms", "note": "Its own record lists doubts.", "r²SCAN+rVV10": 1.76, "PBEsol": 1.95, "rev-vdW-DF2": 1.83}, {"member": "5 atoms", "r²SCAN+rVV10": 0.91, "PBEsol": 0.99, "rev-vdW-DF2": 0.83}, {"member": "6 atoms", "note": "Its own record lists doubts.", "r²SCAN+rVV10": 1.61, "PBEsol": 1.8, "rev-vdW-DF2": 1.56}], "agreement": {"margin": 0.05, "all methods": {"on_each_member's_sign": {"agree": 5, "disagree": 0}, "on_each_pair's_order": {"agree": 10, "disagree": 0}}, "PBEsol against r²SCAN+rVV10": {"on_each_member's_sign": {"agree": 5, "disagree": 0}, "on_each_pair's_order": {"agree": 10, "disagree": 0}, "mean_difference": 0.15, "mean_absolute_difference_as_percent_of_the_mean_size": 10.0, "mean_absolute_difference_in_changes_between_members_as_percent_of_their_mean_size": 16.6}, "rev-vdW-DF2 against r²SCAN+rVV10": {"on_each_member's_sign": {"agree": 5, "disagree": 0}, "on_each_pair's_order": {"agree": 10, "disagree": 0}, "mean_difference": -0.026, "mean_absolute_difference_as_percent_of_the_mean_size": 4.1, "mean_absolute_difference_in_changes_between_members_as_percent_of_their_mean_size": 13.2}}}, {"quantity": "energy per atom over the bulk metal, in eV", "methods_and_checks": ["Slab DFT in our DFT code, on the lowest flat and heaped clusters that a search with learned potentials and DFT found. Each semilocal method relaxed those, and any hybrid's or VASP's values are single points. A positive binding is a gain. One that breaks or much stretches a bond of the slab counts as reacted, and is used only where no other was found, or where most clusters react. A cluster is heaped if an atom sits on top of others, or stands over 1.2 Å above one and clearly further from the slab, so an upright one counts. Any other is called flat, and can be tilted, puckered or even three-dimensional. Either may be a saddle. This method missed our own marks against measurements. In r²SCAN+rVV10, dimers' binding on metals had a median error of 47% (0.09 eV; always guessing the measured median gives 34%), too strong in 6 of 14, with the right sign in 10 of 11 changes over 0.1 eV. Lone atoms' binding, nearly all on metals, had a median error of 26% (0.53 eV; always guessing the measured median gives 15%), too strong in 21 of 26, with the right sign in 48 of 62 changes over 0.1 eV. Whether the flat cluster of six is the lower gave the observed wetting in 50 of 59 pairs, and wrongly said 'wets' in 9 and 'does not wet' in 0, while guessing that metals alone are wetted gets 50. No nitride, silica or passivated face was among these. The search can miss a form's lowest cluster, and the slab, its mesh or a sheet's cell can be too small. A search of twice the effort from another seed, on 25 random pairs whose surface mostly stays intact, ended over 0.1 eV lower for 8 of 129 structures and as much higher for 1 (by at most 1.2 eV, or 11% of that one's binding against free atoms). It found 6 forms that the first hadn't, and missed 3. With a denser mesh (and a metal one layer thicker) or a wider sheet, the binding per atom of 12 clusters of four against free atoms moved by at most 0.09 eV (2%). Heaped less flat moved by at most 0.11 eV (10% of its mean size), but for one case whose new search missed the lowest heap, by 2.0 eV."], "members": [{"member": "2 atoms", "note": "Its own record lists doubts.", "r²SCAN+rVV10": 1.37, "PBEsol": 1.34, "rev-vdW-DF2": 1.13}, {"member": "3 atoms", "note": "Its own record lists doubts.", "r²SCAN+rVV10": 1.37, "PBEsol": 1.37, "rev-vdW-DF2": 1.17}, {"member": "4 atoms", "note": "Its own record lists doubts.", "r²SCAN+rVV10": 1.2, "PBEsol": 1.18, "rev-vdW-DF2": 0.98}, {"member": "5 atoms", "r²SCAN+rVV10": 1.27, "PBEsol": 1.25, "rev-vdW-DF2": 1.06}, {"member": "6 atoms", "note": "Its own record lists doubts.", "r²SCAN+rVV10": 1.2, "PBEsol": 1.17, "rev-vdW-DF2": 1.0}], "agreement": {"margin": 0.04, "all methods": {"on_each_member's_sign": {"agree": 5, "disagree": 0}, "on_each_pair's_order": {"agree": 8, "disagree": 0, "too_close_to_tell": 2}}, "PBEsol against r²SCAN+rVV10": {"on_each_member's_sign": {"agree": 5, "disagree": 0}, "on_each_pair's_order": {"agree": 8, "disagree": 0, "too_close_to_tell": 2}, "mean_difference": -0.02, "mean_absolute_difference_as_percent_of_the_mean_size": 1.6, "mean_absolute_difference_in_changes_between_members_as_percent_of_their_mean_size": 13.7}, "rev-vdW-DF2 against r²SCAN+rVV10": {"on_each_member's_sign": {"agree": 5, "disagree": 0}, "on_each_pair's_order": {"agree": 8, "disagree": 0, "too_close_to_tell": 2}, "mean_difference": -0.214, "mean_absolute_difference_as_percent_of_the_mean_size": 16.7, "mean_absolute_difference_in_changes_between_members_as_percent_of_their_mean_size": 19.6}}}]}